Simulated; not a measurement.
{"formula": "LiCl·2H2O", "space_group": "P2_1/c", "property": "effective masses", "method": {"name": "r²SCAN+rVV10 without spin–orbit coupling or phonons, as the bare bands' conductivity masses, averaged over each edge's carriers at 300 K", "program": "The DFT code and BoltzTraP2 26.3.1", "known_error": "We have no test on bands as narrow as its holes', whose masses depend strongly on the functional, and whose real carriers often hop as small polarons, while in our tests the electrons' masses of 12 semiconductors were 8% off HSE06's."}, "notes": ["The layers lie in the bc plane.", "A carrier's mass is the harmonic mean over directions.", "The distance to the next band is the least at one k-point, among the states within 0.1 eV of the edge.", "The remaining notes are on the crystal's structure and ground state.", "The gap in r²SCAN+rVV10 is typically 20 to 30% too narrow, by our tests."], "structure": {"cell": {"a": 6.054, "b": 9.253, "c": 6, "beta": 114.37}, "sites": [["Li", "4e", 0.0063, 0.1618, 0.4585], ["O", "4e", 0.1883, 0.6935, 0.8154], ["O", "4e", 0.2134, 0.0106, 0.7117], ["H", "4e", 0.2054, 0.5948, 0.765], ["H", "4e", 0.2384, 0.0453, 0.8746], ["H", "4e", 0.3536, 0.7196, 0.9231], ["H", "4e", 0.3742, 0.5156, 0.2239], ["Cl", "4e", 0.289, 0.1267, 0.222]], "relaxed_in": "r²SCAN+rVV10", "starting_structure": "a guess, made by putting other elements into another crystal's structure, and relaxing or resizing it with learned potentials"}, "values": {"electron_mass_mₑ": 0.51, "electron_masses_by_direction_mₑ": {"along b": 0.49, "at 5° from [101]": 0.5, "at 4° from [10−1]": 0.55}, "electron_mass_within_layers_mₑ": 0.51, "electron_density_of_states_mass_mₑ": 0.51, "effective_density_of_conduction_states_at_300_K_per_cm3": 9e+18, "conduction_bottom_at": "Γ", "distance_to_the_next_conduction_band_eV": 1.65, "hole_mass_mₑ": 5.7, "hole_masses_by_direction_mₑ": {"at 9° from c": 2.5, "along b": 14, "at 9° from the normal to the bc plane": 18}, "hole_mass_within_layers_mₑ": 4.3, "hole_density_of_states_mass_mₑ": 7.2, "effective_density_of_valence_states_at_300_K_per_cm3": 4.9e+20, "valence_top_at": "Γ", "distance_to_the_next_valence_band_eV": 0.0}, "ground_state": {"method": "r²SCAN+rVV10", "program": "dft", "energy_above_hull_meV_per_atom": 0, "magnetic_order": "none"}, "run_times": {"this_property": ["r²SCAN+rVV10 single point with band energies, 5 runs (32 atoms, 32 k-points): from 11 s (bands at 64 k-points) to 17 s (bands at 320 k-points) on 16 vCPUs (Intel Xeon), summing to 67 s.", "BoltzTraP2, band interpolation and Boltzmann transport (32 atoms, 10 bands, 548 irreducible k-points): 5 s on 4 vCPUs (AMD EPYC).", "Together these used 18 vCPU-minutes."]}}